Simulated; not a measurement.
{"fragment": "HF", "formula": "HF", "covered_by": "F*, about 13.8 a nm²", "face": "RhAl(110)", "about": "Part of a network of reactions for the thermal atomic layer deposition of RhAl on itself. The slab was cut from the crystal at rev-vdW-DF2's lattice (a = 2.990 Å), and is 6.4 Å thick, with its lowest 50% of atoms held and Al and Rh outermost. In rev-vdW-DF2 it had the lowest surface energy of 8 endings of 5 low-index faces that aren't polar, each in its smallest cell, at chemical potentials midway between those of the film's equilibria with its two neighbouring solids. In rev-vdW-DF2's tests of this slab with Cl, CO and an adatom, a finer k-mesh than the energies' moved an energy of adsorption by up to 0.04 eV (2.3%), a wider cell (where the site was the same) by 0.009 eV (0.5%), and more held layers by 0.06 eV (3.7%), where the percentages are of those energies' mean size.", "method": "Plane-wave PAW DFT. rev-vdW-DF2 made the structures and vibrations, from starts that learned potentials proposed, and r²SCAN+rVV10, optB88-vdW and RPBE are single points on those structures. optB88-vdW is close kin to rev-vdW-DF2, so their agreement shows little. RPBE has no dispersion, so it binds large fragments too weakly, to the slab and to each other. A star marks what is adsorbed. Energies are electronic, with no zero-point energy unless they say so. PET-MAD ran with D3 dispersion.", "no_result": "In DFT no start left it on the surface with the layer and the slab whole, and with no bond to a spectator that would count here as another species. That doesn't show that it can't bind.", "run_times": ["a search for a fragment's layers with the learned potential PET-MAD (84 atoms): 1,673 s on 16 vCPUs (AMD EPYC).", "anneals by molecular dynamics, and relaxations with a learned potential, and not DFT (78 atoms): 96 s on one shared H100.", "relaxations with a learned potential, and not DFT, 2 runs (78 to 80 atoms): 2 s each on one shared H100.", "rev-vdW-DF2 relaxation of a slab, 8 runs (78 to 80 atoms): 61 to 146 s each on 16 vCPUs (AMD EPYC, Intel Xeon).", "rev-vdW-DF2 single point on a slab, with a search for lower electronic states, 2 runs (78 atoms): 14 to 250 s each on 16 vCPUs (AMD EPYC).", "a search for a fragment's poses with the learned potential PET-MAD (66 atoms): 74 s on 16 vCPUs (AMD EPYC).", "a search for a fragment's poses among spectators with the learned potential PET-MAD (80 atoms): 821 s on 16 vCPUs (AMD EPYC).", "r²SCAN+rVV10 single point on a slab, with a search for lower electronic states (78 atoms): 113 s on 16 vCPUs (AMD EPYC).", "optB88-vdW single point on a slab, with a search for lower electronic states (78 atoms): 41 s on 16 vCPUs (AMD EPYC).", "RPBE single point on a slab, with a search for lower electronic states (78 atoms): 48 s on 16 vCPUs (AMD EPYC)."]}